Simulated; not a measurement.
{"formula": "PtInF7", "space_group": "P2_1/c", "property": "Bader charges", "method": {"name": "r²SCAN, with Bader's analysis of the density", "program": "our DFT code", "known_error": "In our tests on over 100 crystals, our DFT code's and VASP's mean charges of an element differed by 0.01 e in the median, and by about 0.3 e at most, in perchlorates, where our DFT code's match a calculation with all the electrons."}, "notes": ["Sites are numbered by element in the order of the structure's list, and are given only where an element's atoms differ by 0.05 e or more.", "A Bader charge is not an oxidation state: in a salt it's usually smaller, and in an alloy it also counts how the atoms share the space.", "Our own script averages the atoms' charges, and gives any maximum of the density on a bond between two like atoms of a non-metal or metalloid to those atoms.", "The values leave out spin–orbit coupling.", "The remaining notes are on the crystal's structure and ground state.", "In our tests on compounds of Rh, Ir, Pd, Pt or Au with oxygen or a halogen, the gap in r²SCAN was typically 30 to 50% narrower than HSE06's, which may itself be too wide.", "With spin–orbit coupling a gap in r²SCAN is usually too narrow, so it needn't be nearer the real one than the gap without."], "caution": "The crystal's structure or ground state is in some doubt; see the notes after the results.", "structure": {"cell": {"a": 8.409, "b": 5.256, "c": 11.623, "beta": 116.78}, "sites": [["Pt", "4e", 0.2293, 0.2326, 0.4571], ["In", "4e", 0.316, 0.7309, 0.2385], ["F", "4e", 0.0285, 0.6921, 0.1347], ["F", "4e", 0.202, 0.0765, 0.0886], ["F", "4e", 0.2081, 0.5417, 0.3598], ["F", "4e", 0.2459, 0.5878, 0.0454], ["F", "4e", 0.241, 0.0484, 0.315], ["F", "4e", 0.4654, 0.1035, 0.7708], ["F", "4e", 0.4856, 0.2545, 0.5474]], "relaxed_in": "r²SCAN", "starting_structure": "a guess, made by putting other elements into another crystal's structure, and relaxing or resizing it with learned potentials"}, "values": {"mean_charges_e": {"Pt": 2.1, "In": 2.29, "F": -0.63}, "charges_of_unlike_sites_e": {"F1": -0.63, "F2": -0.59, "F3": -0.6, "F4": -0.61, "F5": -0.62, "F6": -0.74, "F7": -0.6}, "mean_basin_volumes_Å3": {"Pt": 12.1, "In": 10.6, "F": 12.9}}, "ground_state": {"method": "r²SCAN", "program": "our DFT code", "energy_above_hull_meV_per_atom": 0, "magnetic_order": "none"}, "notes_on_the_results": {"notes": ["The remaining notes are on the crystal's structure and ground state.", "The ground state's band edges weren't searched for again with spin–orbit coupling, so its gap with that may be too wide."]}, "run_times": {"this_property": ["Our DFT code, r²SCAN single point with Bader charges (36 atoms, 96 k-points): 28 s on 16 vCPUs (AMD EPYC)."]}}